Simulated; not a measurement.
{"film": "amorphous In–Ga–Zn oxide (In:Ga:Zn = 1:3:6)", "defect": "one Cl in place of an O", "series": "Cl atoms in place of O in amorphous In–Ga–Zn oxide (In:Ga:Zn = 1:3:6), from site to site", "method": "Plane-wave PAW DFT in our DFT code, at the one k-point (¼, ¼, ¼) and at the film's own fixed lattice. r²SCAN found the structures, with the middle of a smooth cutoff at 330 eV in the searches and then at 540 eV. HSE06, DD-PBE0 and HISS are single points at those structures, at 510 eV. DD-PBE0 has 1/ε∞ = 0.288 of exact exchange, by the film's calculated ε∞, and HISS is a double range-separated hybrid. An even number of electrons was relaxed without spin, and then tested for a lower magnetic state in r²SCAN, but not in the hybrids. \"HSE06, relaxed\" is no single point, but has each structure converged again in HSE06. At each charge DFT relaxed starting structures about the site. Where a first round of those gave a form of the wanted sort, with an even number of electrons, a learned potential proposed more. The lowest form of that sort was taken, which needn't be the lowest in the cell. Where hops were searched, it then settled, step by step, into any lower minimum that it reaches with its charge kept, either over less than 0.2 eV or, if that minimum is no hop away, by a way no higher than its lowest hop. The film wasn't annealed about it. At +1 it's the ion Cl⁻ at the chosen O's site, or within 2.5 Å of it. At −1, r²SCAN searched for a form that traps two further electrons on metals, of which one lies within 4.2 Å of that site or of the ion. Where there is none, or the level (+1/−1) lies over the conduction edge, it's a shallow donor as far as this search shows, and any such trap is at most metastable. Its starts had the ion at or beside its site, so that form and level are for an ion that has had no time to diffuse away. Parting into a neutral vacancy and a distant ion is often lower, and is estimated apart, where both were calculated. That adds the vacancy's formation energy to that of the added ion that is its cell's lowest in r²SCAN, with no interaction or barrier. Charge 0 wasn't searched, since all three traps of one electron that we tested gave it to the band in a larger cell. A hop moves the defect by over 1.5 Å, or changes which anions are bonded to each other. It keeps its charge all the way, and in r²SCAN has a barrier back of at least 0.15 eV. Ways on which the charge leaves for a band weren't aimed at, and don't count. A move of under 2.5 Å counts only if the ion both loses a metal and gains one. Changing places with an O was hardly searched. A hop may only cross the void that it's in, and leaving that can take several times as much, so the lowest doesn't show how mobile it is. Its hops were aimed at places between the film's atoms. Most leave its own site vacant, though an O may move in. Those by way of a second vacancy, which may be far lower, weren't searched. A hop's barrier is r²SCAN's highest saddle over the start, with no zero-point energy or correction for images. Where it has several, those within 0.1 eV of that one were tested too, and some lower ones, as where its prefactor is large. Its rate adds the waiting time over any of them that lengthens the wait by a quarter or more in some method. An untested one may still be the slowest. A rate is along that one way, and counts no time in any minimum but the start. A hop's end may fall further. A single hop may be undone, so these aren't the activation energies of diffusion. Climbing-image nudged elastic bands (NEBs) ran towards the likeliest neighbouring minima. A saddle was sought at each hump, and any that converged was relaxed down both sides, until saddles, or NEBs with no hump, joined the two ends, or a few rounds had run. The lowest hops found are given, with each sort of end in turn. Rates are from harmonic transition-state theory with quantum modes and no thermal expansion, times Skodje and Truhlar's tunnelling factor for a parabolic barrier. A prefactor is one saddle's rate divided by exp(−barrier/kT), so it includes the zero-point energy, which the barrier leaves out. Every method's rate has r²SCAN's prefactor, in which any other mode within 15 cm⁻¹ of zero counts as 15. The modes are the whole cell's, at the lower cutoff. Structures and charges are r²SCAN's. A way that was still unjoined after a few rounds of NEBs was dropped, unless those put it under every joined hop, in which case more were run. In, Ga and Zn count as bonded to O, F or N within 2.65, 2.35 and 2.5 Å, and to Cl within 0.35 more. Two anions are bonded within 2.1 Å, or 2.3 with Cl. A metal's count of O leaves out an added O₂. Its bond to O is broken or made if it passes that length by 0.15 Å on both sides.", "film's_making": "The film is modelled by 8 cubic, periodic and stoichiometric cells of 154 atoms, with no surface and no hydrogen of their own. A learned potential cooled each from a melt, at 10 K/ps from 1,900 to 700 K, at no pressure. r²SCAN relaxed the cells to zero pressure, though a cube keeps a shear stress of about 1 GPa, and aged them: it put a vacancy (neutral, and +2) or a proton at each O, or a hydride beside each metal atom, relaxed, undid that and relaxed again, and kept any form that was over 0.04 eV lower with no O–O or metal–metal bond. A wider search can still find lower ones. A sputtered or ALD film isn't made so, and its structure may differ.", "known_errors": "At 14 sites of seven such defects in two compositions, r²SCAN's search was repeated with about twice the starts and paths. Two, of F and Cl in an O's place, found lower starts and hadn't ended. Of the others' 14 lowest barriers, eight stayed within 0.05 eV, and six fell, by 3 to 23%, so a lower hop is often missed. Converged again in cells four times as large, in r²SCAN at the lower cutoff, 13 barriers moved by 0.06 eV (root mean square; 4% of their mean), and one of them by about 20%. Another, which moves 26 atoms, didn't converge there. At the same structures, 94 r²SCAN barriers, none of them O₂'s, differed in VASP by 0.05 eV (root mean square; 4% of their mean), and the oxide ion's by 9%. Against the RPA at the same structures, 131 barriers of F, Cl, N₂ and the oxide ion differed by 8% in r²SCAN, 4% in HSE06, 5% in DD-PBE0 and 14% in HISS (root mean squares, over their mean of 1.3 eV). These defects' prefactors weren't tested, and nor was the harmonic approximation.", "lab_check": "We know of no measured barrier or rate that is surely this defect's, so these values are unchecked.", "cell": {"atoms": "In7 Ga21 Zn42 O84", "side_Å": 12.53, "film's_density_g/cm³": 5.44}, "site": "cell 3, site 120 (GaZn3), an O that was chosen at random, apart from its cell's others", "charges": [{"charge": "+1", "start": {"it_is": "a chloride ion", "its_anions": [{"atom": "Cl", "its_metals_(and_how_many_O_each_has)": "Ga at 2.38 Å (4 O), Zn at 2.46 Å (3 O), Zn at 2.56 Å (3 O), Zn at 2.64 Å (4 O)", "Bader_charge_e": -0.66}]}, "search": "18 relaxations at neighbouring places, 6 NEBs and 8 saddles, some of which may be the same", "hops": [{"hop": "Cl moves to another place", "its_move_Å": 1.58, "its_metals": {"kept": "Ga", "lost": "Zn3", "gained": "In"}, "from_its_site_at_the_start_and_the_end_Å": [0.3, 1.8], "an_O_ends_within_1_Å_of_where_it_was": false, "saddles_on_the_way": 1, "film's_change": {"furthest_move": "Cl by 1.58 Å", "move_over_0.5_Å": "1 Cl, 3 O and 1 Ga", "bonds_broken": "1 Ga–O and 1 Zn–O", "bonds_made": "2 In–O and 1 Zn–O"}, "saddle": {"its_unstable_mode_moves_most": "O", "its_anions": [{"atom": "Cl", "its_metals_(and_how_many_O_each_has)": "Ga at 2.28 Å (3 O), Zn at 2.64 Å (3 O), Zn at 2.85 Å (4 O)", "Bader_charge_e": -0.66}], "moving_O's_metals": "Zn at 1.85 Å (5 O), In at 2.11 Å (5 O), In at 2.50 Å (6 O)", "atoms_within_3.5_Å_of_the_moving_O_xyz": "O 0.00 0.00 0.00; Zn 1.77 0.07 0.52; In -0.56 -1.76 -1.03; In -0.26 1.58 -1.92; Ga -0.19 0.18 2.50; O 0.95 1.62 2.00; O -0.81 -0.28 -2.66; Zn -0.71 2.61 1.17; Cl -1.43 -1.70 2.14; O -2.63 -1.45 -0.84; O -1.66 1.30 2.33; O -0.42 3.19 -0.56; O 2.66 -2.00 -0.40; O 3.39 0.78 -0.29", "imaginary_wavenumber_cm⁻¹": 125}, "end": {"it_is": "a chloride ion", "its_anions": [{"atom": "Cl", "its_metals_(and_how_many_O_each_has)": "Ga at 2.23 Å (3 O), In at 2.99 Å (5 O)", "Bader_charge_e": -0.66}]}, "end_over_the_start_eV": {"r²SCAN": 0.19, "HSE06": 0.24, "DD-PBE0": 0.25, "HISS": 0.29, "HSE06, relaxed": 0.24}, "barrier_eV": {"r²SCAN": 0.44, "HSE06": 0.51, "DD-PBE0": 0.53, "HISS": 0.64, "HSE06, relaxed": 0.5}, "barrier's_range_across_methods": {"eV": 0.2, "percent_of_their_mean": 37}, "repeats": [{"method": "Exact exchange with RPA correlation in our DFT code, on r²SCAN's orbitals, with a screening cutoff of 200 eV and at the same k-point and structures. The program warns of so coarse a mesh, but in one InGaZnO₄ cell a 2×2×2 one moved a level and two barriers of vacancies or H by under 0.01 eV (about 1% of a barrier).", "barrier_eV": 0.46}], "zero-point_change_eV": -0.04, "rates": {"100 °C": {"prefactor_THz": 22.0, "log10_of_the_rate_per_second": {"r²SCAN": 7.3, "HSE06": 6.5, "DD-PBE0": 6.2, "HISS": 4.7, "HSE06, relaxed": 6.5}, "range_in_decades": 2.6}, "250 °C": {"prefactor_THz": 20.0, "log10_of_the_rate_per_second": {"r²SCAN": 9.0, "HSE06": 8.4, "DD-PBE0": 8.2, "HISS": 7.1, "HSE06, relaxed": 8.4}, "range_in_decades": 1.9}, "400 °C": {"prefactor_THz": 18.0, "log10_of_the_rate_per_second": {"r²SCAN": 9.9, "HSE06": 9.5, "DD-PBE0": 9.3, "HISS": 8.5, "HSE06, relaxed": 9.5}, "range_in_decades": 1.5}}}], "barriers_of_the_other_hops_that_were_found,_in_r²SCAN_at_the_lower_cutoff_eV": [2.18, 2.37]}], "note_on_the_runs": "A run of rough relaxations has up to four, with the time of all and the steps of the longest.", "run_times": ["rough r²SCAN relaxations of a search, in our DFT code, 5 runs (154 atoms): 493 to 1,863 s each on 4 vCPUs (AMD EPYC, Intel Xeon).", "rough r²SCAN bands, with their saddles and descents, in our DFT code, 6 runs (154 atoms): 1,026 to 3,836 s each on 4 vCPUs (AMD EPYC, Intel Xeon).", "r²SCAN saddle search and single point, in our DFT code (154 atoms): 246 s on 8 vCPUs (AMD EPYC).", "single points in HSE06, DD-PBE0, HISS, with the search for lower states, in our DFT code, 2 runs (154 atoms): 519 to 774 s each on 16 vCPUs (AMD EPYC).", "HSE06 saddle search and single point, in our DFT code (154 atoms): 670 s on 16 vCPUs (AMD EPYC).", "r²SCAN relaxation and single point, in our DFT code (154 atoms): 309 s on 8 vCPUs (Intel Xeon).", "HSE06 relaxation and single point, in our DFT code (154 atoms): 465 s on 16 vCPUs (AMD EPYC).", "the whole cell's rough r²SCAN force constants, by finite differences, in our DFT code, 2 runs (154 atoms): 9,362 to 9,835 s each on 4 vCPUs (AMD EPYC).", "single point with r²SCAN, then the RPA, in our DFT code, 2 runs (154 atoms): 76 to 81 s each on one H100."]}